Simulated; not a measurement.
{"film": "amorphous In–Ga–Zn oxide (In:Ga:Zn = 3:1:1)", "defect": "one added O", "method": "Plane-wave PAW DFT in our DFT code, at the one k-point (¼, ¼, ¼) and at the film's own fixed lattice. r²SCAN found the structures, with the middle of a smooth cutoff at 330 eV in the searches and then at 540 eV. HSE06, DD-PBE0 and HISS are single points at those structures, at 510 eV. DD-PBE0 has 1/ε∞ = 0.26 of exact exchange, by the film's calculated ε∞, and HISS is a double range-separated hybrid. An even number of electrons was relaxed without spin, and then tested for a lower magnetic state in r²SCAN, but in the hybrids only at a peroxide's saddles with a narrow gap. \"HSE06, relaxed\" is no single point, but has each structure converged again in HSE06. At each charge DFT relaxed starting structures about the site. Where a first round of those gave a form of the wanted sort, with an even number of electrons, a learned potential proposed more. The lowest form of that sort was taken, which needn't be the lowest in the cell. Where hops were searched, it then settled, step by step, into any lower minimum that it reaches with its charge kept, either over less than 0.2 eV or, if that minimum is no hop away, by a way no higher than its lowest hop. The film wasn't annealed about it. At −2 the added O is an oxide ion like the rest, and is taken to be the one that is left over when all O are matched to the perfect film's sites by the least movement. At 0 two O are bonded, as a peroxide. The first starts lay within about 3.5 Å of the chosen O, and were followed wherever they relaxed to. The charge −1, which has one hole within 4.2 Å of the added O, was searched from their forms. A single hole counts as trapped if two atoms have at least 0.45 of its spin in r²SCAN, by Hirshfeld's moments. r²SCAN tends to spread a hole, and to distort the film too little about it. It may find none where a hybrid would, and the hybrids' single points may bind one too weakly. That, or a missed form, would make the correlation energy U too low. So a hole was also relaxed in HSE06 directly, with the metals pushed back from one O near the defect, and the spin set there. It began from r²SCAN's lowest minimum, or from the form with no hole, and r²SCAN's starts may include its result. In \"HSE06, relaxed\", levels and comparisons between sites take the lower of the two forms, unless that hole went over 4.2 Å away. Where it's over 0.1 eV the lower, those comparisons leave out the other methods' values that involve this charge, as a film's means always do. They leave out those values in every method where HSE06's hole didn't stay at the defect, and r²SCAN's lies over 0.2 eV above one that spread or went elsewhere. A hop moves the defect by over 1.5 Å, or changes which anions are bonded to each other. It keeps its charge all the way, and in r²SCAN has a barrier back of at least 0.15 eV. Ways on which the charge leaves for a band weren't aimed at, and don't count. An oxide ion often moves by pushing on the next, so any O within 3 Å of it may make that move. But where the spare's own place moves no more than 1.5 Å, it's called a rearrangement, and isn't ranked among the ion's hops. A peroxide's paths were searched without spin, so a lower one on which its two holes part would be missed. A hop's barrier is r²SCAN's highest saddle over the start, with no zero-point energy or correction for images. Where it has several, those within 0.1 eV of that one were tested too, and some lower ones, as where its prefactor is large. So was every saddle at which a peroxide's bond is over 1.6 Å long, or shared with a third O, as the hybrids raise those. Its rate adds the waiting time over any of them that lengthens the wait by a quarter or more in some method. An untested one may still be the slowest. A rate is along that one way, and counts no time in any minimum but the start. A hop's end may fall further. A single hop may be undone, so these aren't the activation energies of diffusion. Rates are from harmonic transition-state theory with quantum modes and no thermal expansion, times Skodje and Truhlar's tunnelling factor for a parabolic barrier. A prefactor is one saddle's rate divided by exp(−barrier/kT), so it includes the zero-point energy, which the barrier leaves out. Every method's rate has r²SCAN's prefactor, in which any other mode within 15 cm⁻¹ of zero counts as 15. A hop is a site's lowest of its sort in r²SCAN, even where the defect would sooner ionise. A site has no value where none of that sort was converged, and may have none where its search suggests a lower one, so those that have one needn't be typical. Nor has it one in a method in which the hop is shallow, with a filled level at its start or a counted saddle over the conduction edge or within 0.3 eV of it. Of a site's hops that end with the same sort of bonds among anions, only the lowest counts, and none does where a lower way was left unjoined. Two sites that lead to one form and hop count once. Each quantity is over the sites that have it in all the methods shown, if there are at least four, and a method that lacks over a fifth of its sites isn't shown. Any groups are by the metals about the defect's anion at the start.", "film's_making": "The film is modelled by 8 cubic, periodic and stoichiometric cells of 168 atoms, with no surface and no hydrogen of their own. A learned potential cooled each from a melt, at 10 K/ps from 1,900 to 700 K, at no pressure. r²SCAN relaxed the cells to zero pressure, though a cube keeps a shear stress of about 1 GPa, and aged them: it put a vacancy (neutral, and +2) or a proton at each O, or a hydride beside each metal atom, relaxed, undid that and relaxed again, and kept any form that was over 0.04 eV lower with no O–O or metal–metal bond. A wider search can still find lower ones. A sputtered or ALD film isn't made so, and its structure may differ.", "known_errors": {"hops": "At 14 sites of seven such defects in two compositions, r²SCAN's search was repeated with about twice the starts and paths. Two, of F and Cl in an O's place, found lower starts and hadn't ended. Of the others' 14 lowest barriers, eight stayed within 0.05 eV, and six fell, by 3 to 23%, so a lower hop is often missed. Converged again in cells four times as large, in r²SCAN at the lower cutoff, 13 barriers moved by 0.06 eV (root mean square; 4% of their mean), and one of them by about 20%. Another, which moves 26 atoms, didn't converge there. At the same structures, 94 r²SCAN barriers, none of them O₂'s, differed in VASP by 0.05 eV (root mean square; 4% of their mean), and the oxide ion's by 9%. Against the RPA at the same structures, 131 barriers of F, Cl, N₂ and the oxide ion differed by 8% in r²SCAN, 4% in HSE06, 5% in DD-PBE0 and 14% in HISS (root mean squares, over their mean of 1.3 eV). But 31 of a peroxide were on average 5% under the RPA's in r²SCAN, and 28% over it in HSE06, 33% in DD-PBE0 and 55% in HISS. These defects' prefactors weren't tested, and nor was the harmonic approximation."}, "lab_check": {"hops": "We know of no measured barrier or rate that is surely this defect's, so these values are unchecked."}, "density_g/cm³": 6.27, "sites": "16 in 8 cells, each an O that was chosen at random, apart from its cell's others", "sites_at_which_a_hop_was_found,_by_charge": {"−2": 16, "0": 16}, "the barrier of the lowest hop found at charge −2 (the spare oxide ion moves on), in eV": {"sites": 15, "mean": {"r²SCAN": 0.88, "HSE06": 0.9, "DD-PBE0": 0.91, "HISS": 0.96, "HSE06, relaxed": 0.9}, "standard_deviation": {"r²SCAN": 0.34, "HSE06": 0.37, "DD-PBE0": 0.37, "HISS": 0.44, "HSE06, relaxed": 0.36}, "least": {"r²SCAN": 0.44, "HSE06": 0.41, "DD-PBE0": 0.42, "HISS": 0.44, "HSE06, relaxed": 0.41}, "most": {"r²SCAN": 1.53, "HSE06": 1.66, "DD-PBE0": 1.68, "HISS": 1.89, "HSE06, relaxed": 1.62}, "HSE06's_mean_by_the_metals": {"In2Ga": "1.08 at 3 sites", "In2GaZn": "0.66 at 3 sites", "In3": "0.90 at 4 sites"}, "note": "At 10 of them, in some method and with electrons at the conduction edge, the defect may sooner change its charge."}, "log10 of the rate per second of the lowest hop found at charge −2 (the spare oxide ion moves on), at 100 °C": {"sites": 15, "mean": {"r²SCAN": 1.0, "HSE06": 0.8, "DD-PBE0": 0.7, "HISS": 0.1, "HSE06, relaxed": 0.8}, "standard_deviation": {"r²SCAN": 4.5, "HSE06": 4.8, "DD-PBE0": 4.8, "HISS": 5.6, "HSE06, relaxed": 4.7}}, "log10 of the rate per second of the lowest hop found at charge −2 (the spare oxide ion moves on), at 250 °C": {"sites": 15, "mean": {"r²SCAN": 4.5, "HSE06": 4.3, "DD-PBE0": 4.2, "HISS": 3.8, "HSE06, relaxed": 4.3}, "standard_deviation": {"r²SCAN": 3.3, "HSE06": 3.4, "DD-PBE0": 3.4, "HISS": 3.9, "HSE06, relaxed": 3.4}}, "log10 of the rate per second of the lowest hop found at charge −2 (the spare oxide ion moves on), at 400 °C": {"sites": 15, "mean": {"r²SCAN": 6.4, "HSE06": 6.2, "DD-PBE0": 6.2, "HISS": 5.8, "HSE06, relaxed": 6.2}, "standard_deviation": {"r²SCAN": 2.6, "HSE06": 2.6, "DD-PBE0": 2.7, "HISS": 3.0, "HSE06, relaxed": 2.6}}, "the barrier of the lowest hop found at charge 0 (the O–O bond passes to another pair of O), in eV": {"sites": 16, "mean": {"r²SCAN": 1.03, "HSE06": 1.42, "DD-PBE0": 1.45, "HISS": 1.75, "HSE06, relaxed": 1.42}, "standard_deviation": {"r²SCAN": 0.21, "HSE06": 0.24, "DD-PBE0": 0.24, "HISS": 0.28, "HSE06, relaxed": 0.23}, "least": {"r²SCAN": 0.51, "HSE06": 0.84, "DD-PBE0": 0.88, "HISS": 1.09, "HSE06, relaxed": 0.86}, "most": {"r²SCAN": 1.41, "HSE06": 1.8, "DD-PBE0": 1.84, "HISS": 2.23, "HSE06, relaxed": 1.79}, "note": "At 16 of them, in some method and with electrons at the conduction edge, the defect may sooner change its charge."}, "log10 of the rate per second of the lowest hop found at charge 0 (the O–O bond passes to another pair of O), at 100 °C": {"sites": 16, "mean": {"r²SCAN": -0.1, "HSE06": -5.4, "DD-PBE0": -5.8, "HISS": -9.9, "HSE06, relaxed": -5.4}, "standard_deviation": {"r²SCAN": 2.8, "HSE06": 3.1, "DD-PBE0": 3.1, "HISS": 3.6, "HSE06, relaxed": 3.0}}, "log10 of the rate per second of the lowest hop found at charge 0 (the O–O bond passes to another pair of O), at 250 °C": {"sites": 16, "mean": {"r²SCAN": 3.8, "HSE06": 0.0, "DD-PBE0": -0.3, "HISS": -3.2, "HSE06, relaxed": 0.0}, "standard_deviation": {"r²SCAN": 2.0, "HSE06": 2.2, "DD-PBE0": 2.2, "HISS": 2.5, "HSE06, relaxed": 2.2}}, "log10 of the rate per second of the lowest hop found at charge 0 (the O–O bond passes to another pair of O), at 400 °C": {"sites": 16, "mean": {"r²SCAN": 5.9, "HSE06": 3.0, "DD-PBE0": 2.8, "HISS": 0.5, "HSE06, relaxed": 3.0}, "standard_deviation": {"r²SCAN": 1.6, "HSE06": 1.7, "DD-PBE0": 1.7, "HISS": 1.9, "HSE06, relaxed": 1.7}}}